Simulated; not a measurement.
{"material": "P4/mmm MnIr(101) on P6₃mc BeO(10-10)", "family": "metals on semiconductors and insulators", "design": {"substrate": "BeO", "film": "MnIr", "fit": 1}, "method": "One abrupt interface between two stoichiometric slabs in vacuum, at 0 K, with the film strained to the substrate. Indices are on the axes of each space group's standard setting. Each crystal was relaxed beforehand in r²SCAN+rVV10 in VASP. The learned potential PET-MAD ranked its faces and endings, and with D3 chose the arrangement, and but for magnetic metals and some other magnets set the film's thinning and inner displacements and each slab's far face, which DFT holds as they are. r²SCAN+rVV10 in our DFT code (PAW, 480 eV, dipole correction) relaxed up to 6 Å on each side of the interface, and the same atoms of each slab alone, for up to three pairs of endings. The values are those of the pair with the highest work of separation less the cost of its two cuts, which is the potential's less what the bare slabs gain in DFT. Band edges are those of the unstrained bulk crystals in HSE06, plus any spin–orbit shift from r²SCAN in VASP, lined up by the atoms' potentials in each slab's middle, and followed to the interface along any field there.", "check_against_measurements": {"summary": "The barriers were compared with published measurements on 249 pairs, whatever face was measured and with a pair's two barriers related by its measured gap, and were 0.45 eV off for electrons and 0.53 for holes (root mean square), with the largest misses on wide gaps. Their differences between two substrates under one metal beat predicting none, though for electrons only narrowly without the gaps of over 5 eV, but those between two metals on one substrate didn't: they were 0.44 eV off against 0.38, though 70% of those measured at 0.2 eV or more had the right sign. The works were compared with those of 62 pairs, mostly from liquid drops on ceramics or glass and then raised by 28% (the median by which the solid metals' calculated surface energies exceed their liquids' measured surface tensions), and were 0.76 J/m² too high on average, most of all on nitrides, SiC and diamond, and their differences were worse than predicting none (1.04 against 0.54 J/m²). The dipole is unchecked. Where two metals' barriers were calculated to differ by 0.65 eV or more, the measured difference was typically a third of that, so a ranking of metals is the calculation's, and may not hold in real contacts. The 25 electron barriers that were calculated at 0.6 eV or less, with 1.5 eV or more for holes, were 0.5 eV too low on average. About a fifth of the library was added after this comparison: most of its magnets, ordered alloys and semimetals, every crystal of over 24 atoms, and those with Pr, Nd or a noble gas. Eleven electron barriers with those metals, seven of them Cr's, were then 0.77 eV off, or 0.43 without Cr on BN, which was 2.2 eV too low. Three more were stopped unfinished.", "properties": {"electron barrier": {"bar": "missed, with an error in a change of substrate of 0.63 eV, against a bar of 0.40 and 1.31 for predicting no change", "least_change_taken_as_resolved": "0.65 eV"}, "hole barrier": {"bar": "missed, with an error in a change of substrate of 0.80 eV, against a bar of 0.40 and 1.71 for predicting no change", "least_change_taken_as_resolved": "0.8 eV"}}, "failed": {"a barrier's change between two metals on one substrate": "an error of 0.44 eV, against a bar of 0.40 and 0.38 for predicting no change", "work of separation": "an error in a change of 1.04 J/m², against a bar of 0.45 and 0.54 for predicting no change"}}, "known_limit": "Against measurements of liquid metals on crystals with a gap, this method's works of separation did worse than predicting no change. They are those of ideal, clean faces, and can be many times the measured ones, above all on diamond, SiC and nitrides.", "warnings": ["r²SCAN often makes a magnetic metal's moments too large, as it may MnIr's.", "Nothing tests how far the two crystals would react in time, or whether this interface could be grown. Other faces, endings or oxygen contents can give very different values."], "substrate": {"formula": "BeO", "space_group": "P6_3mc", "lattice_lengths_A": [2.689, 2.689, 4.366], "face": "(10-10)", "cells_in_the_ending": 1, "outer_planes_before_relaxing": "BeO, BeO at 0.8 Å, BeO at 2.3 Å", "on_the_relaxed_bare_face": "each element's outermost atom lies at a depth of 0.0 Å for O and 0.2 Å for Be", "hse06_gap_eV": 9.59, "r2scan_rvv10_gap_without_spin_orbit_coupling_eV": 8.51, "spin_orbit_coupling_included": false, "bare_ionisation_energy_eV": 8.48, "bare_electron_affinity_eV": -1.12}, "film": {"formula": "MnIr", "space_group": "P4/mmm", "lattice_lengths_A": [2.728, 2.728, 3.598], "face": "(101)", "cells_in_the_ending": 1, "outer_planes_before_relaxing": "Mn₂Ir₂, Mn₂Ir₂ at 2.2 Å", "on_the_relaxed_bare_face": "each element's outermost atom lies at a depth of 0.0 Å for Mn and 0.2 Å for Ir", "note": "The lattice lengths are the unstrained crystal's, and the bare levels the strained film's.", "bare_work_function_eV": 5.06}, "fit": "1 cell of MnIr(101) on 2 of BeO(10-10), with [1-1-1] along [1-21-3], in 23.5 Å² and 80 atoms; the film is strained by −1.5% and −3.3% in the plane and +2.6% along its normal", "values": {"electron_barrier_eV": 5.34, "hole_barrier_eV": 4.26, "work_of_separation_J_per_m2": 1.98, "shortest_distance_across_A": 2.0, "interface_dipole_eV": 0.84}, "standard_errors": {}, "definitions": {"electron_barrier_eV": "The substrate's conduction edge less the Fermi level.", "hole_barrier_eV": "The Fermi level less the substrate's valence edge.", "work_of_separation_J_per_m2": "The energy to part the interface into two relaxed slabs, with the film still strained.", "shortest_distance_across_A": "The shortest distance between an atom of the substrate and one of the film.", "interface_dipole_eV": "How far joining raises the film's levels against the substrate's, from where a common vacuum level puts them."}, "search": ["the learned potential PET-MAD, with D3's dispersion, relaxed 32 placings, and has a work of separation of 2.72 J/m² for this one", "BeO ends, before relaxing and in one cell of its face, in BeO, BeO at 0.8 Å, BeO at 2.3 Å", "MnIr ends, before relaxing and in one cell of its face, in Mn₂Ir₂, Mn₂Ir₂ at 2.2 Å", "MnIr's (101) is (111) on the fcc-like axes that are often used for it", "the potential has no spin, and was given V in place of Mn", "in the search, magnetic MnIr kept its bulk's structure throughout"], "other_endings": [], "bonding": "shortest distance across 2.00 Å (Mn–O, the film's atom first); contacts within 1.17 times their covalent radii and 0.7 Å of both atoms' shortest: Mn–O 8.5 per nm² at 2.00 Å, Mn–Be 8.5 per nm² at 2.65 Å, Ir–Be 17.0 per nm² at 2.70 Å", "magnetism": ["bulk MnIr is antiferromagnetic, with 3.4 µB on Mn, which came lowest from 6 collinear starts in VASP's r²SCAN before it was relaxed, by 252 meV for each magnetic atom; longer and non-collinear orders weren't tried, and the real crystal's may differ", "in our DFT code's spheres, which differ from VASP's, its magnetic atoms nearest the interface have 3.1 µB on Mn, against 3.7 µB on Mn at the bare face; inside the slab they have 3.2 µB on Mn", "MnIr's cells are counted as magnetic ones, and its slab's moments needn't cancel", "with spins started as in the bulk, the joined cell has 0.0 µB, and its parts 0.0"], "moments_of_the_structures_atoms_bohr_magnetons": [-0.0, -0.0, 0.0, -0.0, 0.0, 0.0, 0.0, -0.0, 0.0, -0.0, 0.0, -0.0, 0.0, -0.0, 0.0, -0.0, 0.0, -0.0, 0.0, 0.0, 0.0, 0.0, 0.0, 0.0, -0.0, -0.0, 0.0, 0.01, -0.0, -0.0, -0.0, -0.0, 0.0, -0.0, 0.0, -0.0, 0.0, -0.0, 0.0, -0.0, 0.0, -0.0, 0.0, -0.0, 0.0, -0.0, -0.0, -0.0, -0.0, -0.0, 0.0, -0.0, -0.0, 0.0, -0.0, -0.01, 3.69, 0.0, -3.69, -0.0, 3.36, -0.0, -3.36, 0.0, 3.25, 0.0, -3.25, 0.0, 3.25, -0.0, -3.25, 0.0, 3.2, -0.0, -3.2, 0.0, 3.07, -0.0, -3.07, -0.0], "structure": {"cell_A": [[2.689, 4.366, 0.0], [-2.689, 4.366, 0.0], [0.0, 0.0, 40.96]], "symbols": "Be O Be O Be O Be O Be O Be O Be O Be O Be O Be O Be O Be O Be O Be O Be O Be O Be O Be O Be O Be O Be O Be O Be O Be O Be O Be O Be O Be O Mn Ir Mn Ir Mn Ir Mn Ir Mn Ir Mn Ir Mn Ir Mn Ir Mn Ir Mn Ir Mn Ir Mn Ir", "substrate_atoms": 56, "positions_from_the_learned_potential_A": [[-0.0, 8.59, 6.77], [-0.0, 7.11, 6.54], [1.34, 2.2, 7.18], [-1.35, 4.9, 7.24], [1.34, 4.35, 8.87], [1.34, 2.72, 8.83], [-0.0, 6.56, 9.59], [-0.0, 4.9, 9.59], [-0.0, 8.73, 11.15], [-0.0, 7.08, 11.15], [-1.34, 6.55, 11.92], [-1.34, 4.9, 11.92], [1.34, 4.37, 13.48], [1.34, 2.72, 13.48], [-0.0, 6.55, 14.25], [-0.0, 4.9, 14.25], [-0.0, 8.73, 15.8], [-0.0, 7.08, 15.8], [-1.34, 6.55, 16.58], [-1.34, 4.9, 16.58], [1.34, 4.37, 18.12], [1.34, 2.72, 18.14], [0.0, 2.17, 18.87], [0.0, 0.54, 18.91], [0.0, 0.0, 20.46], [0.0, 7.1, 20.45], [-1.34, 6.52, 21.16], [-1.34, 4.92, 21.2], [-0.0, 4.23, 6.77], [-0.0, 2.74, 6.54], [-1.35, 2.2, 7.18], [1.34, 4.9, 7.24], [-1.34, 4.35, 8.87], [-1.35, 2.72, 8.83], [-0.0, 2.19, 9.59], [-0.0, 0.54, 9.59], [-0.0, 4.37, 11.15], [-0.0, 2.72, 11.15], [1.34, 6.55, 11.92], [1.34, 4.9, 11.92], [-1.34, 4.37, 13.48], [-1.34, 2.72, 13.48], [-0.0, 2.18, 14.25], [-0.0, 0.53, 14.25], [-0.0, 4.37, 15.8], [-0.0, 2.72, 15.8], [1.34, 6.55, 16.58], [1.34, 4.9, 16.58], [-1.34, 4.37, 18.12], [-1.34, 2.72, 18.14], [0.0, 6.54, 18.87], [0.0, 4.9, 18.91], [0.0, 4.37, 20.46], [0.0, 2.73, 20.45], [1.35, 6.52, 21.16], [1.34, 4.92, 21.2], [1.34, 4.15, 34.42], [-0.0, 6.33, 34.42], [-1.35, 4.15, 34.42], [-0.0, 1.97, 34.42], [-1.35, 2.56, 32.19], [-0.0, 0.37, 32.19], [1.34, 2.56, 32.19], [-0.0, 4.74, 32.19], [-1.35, 5.33, 29.96], [-0.0, 3.15, 29.96], [1.34, 5.33, 29.96], [-0.0, 7.51, 29.96], [1.34, 3.74, 27.72], [-0.0, 5.92, 27.72], [-1.35, 3.74, 27.72], [-0.0, 1.55, 27.72], [1.34, 6.51, 25.49], [-0.0, 8.69, 25.49], [-1.35, 6.51, 25.49], [-0.0, 4.33, 25.49], [-1.35, 4.91, 23.26], [-0.0, 2.73, 23.26], [1.34, 4.91, 23.26], [-0.0, 7.1, 23.26]], "relaxed_positions_A": [[-0.0, 8.59, 6.77], [-0.0, 7.11, 6.54], [1.34, 2.2, 7.18], [-1.35, 4.9, 7.24], [1.34, 4.35, 8.87], [1.34, 2.72, 8.83], [-0.0, 6.56, 9.59], [0.0, 4.9, 9.59], [0.0, 8.73, 11.15], [0.0, 7.08, 11.15], [-1.34, 6.55, 11.92], [-1.34, 4.9, 11.92], [1.34, 4.37, 13.48], [1.34, 2.72, 13.48], [0.0, 6.55, 14.25], [0.0, 4.9, 14.25], [0.0, 8.73, 15.8], [0.0, 7.08, 15.8], [-1.34, 6.55, 16.58], [-1.34, 4.9, 16.58], [1.34, 4.36, 18.13], [1.34, 2.71, 18.13], [-0.0, 2.17, 18.9], [-0.0, 0.53, 18.9], [-0.0, -0.01, 20.46], [-0.0, 7.09, 20.46], [-1.34, 6.53, 21.22], [-1.34, 4.92, 21.17], [-0.0, 4.23, 6.77], [-0.0, 2.74, 6.54], [-1.35, 2.2, 7.18], [1.34, 4.9, 7.24], [-1.34, 4.35, 8.87], [-1.35, 2.72, 8.83], [-0.0, 2.19, 9.59], [0.0, 0.54, 9.59], [0.0, 4.37, 11.15], [0.0, 2.72, 11.15], [1.34, 6.55, 11.92], [1.34, 4.9, 11.92], [-1.34, 4.37, 13.48], [-1.34, 2.72, 13.48], [0.0, 2.18, 14.25], [0.0, 0.53, 14.25], [0.0, 4.37, 15.8], [0.0, 2.72, 15.8], [1.34, 6.55, 16.58], [1.34, 4.9, 16.58], [-1.35, 4.36, 18.13], [-1.35, 2.71, 18.13], [-0.0, 6.54, 18.9], [-0.0, 4.9, 18.9], [-0.0, 4.36, 20.46], [-0.0, 2.72, 20.46], [1.34, 6.53, 21.22], [1.34, 4.92, 21.17], [1.34, 4.26, 34.41], [-0.0, 6.44, 34.41], [-1.34, 4.26, 34.41], [-0.0, 2.08, 34.41], [-1.34, 2.66, 32.18], [-0.0, 0.48, 32.18], [1.34, 2.66, 32.18], [-0.0, 4.85, 32.18], [-1.34, 5.44, 29.95], [-0.0, 3.25, 29.95], [1.34, 5.44, 29.95], [-0.0, 7.62, 29.95], [1.34, 3.83, 27.73], [-0.0, 6.0, 27.79], [-1.34, 3.83, 27.73], [-0.0, 1.63, 27.79], [1.34, 6.61, 25.66], [-0.0, 8.82, 25.48], [-1.34, 6.61, 25.66], [-0.0, 4.45, 25.48], [-1.34, 4.73, 23.16], [-0.0, 2.57, 23.52], [1.34, 4.73, 23.16], [-0.0, 6.93, 23.52]], "largest_force_eV_per_A": 0.054}, "run_times": ["structure search with the learned potential PET-MAD and D3 (80 atoms): 283 s on 16 vCPUs (AMD EPYC).", "r²SCAN+rVV10 potentials and edges of a bulk crystal in our DFT code (4 atoms): 3 s on 16 vCPUs (AMD EPYC).", "HSE06 band edges of a bulk crystal in our DFT code (4 atoms): 4 s on 16 vCPUs (AMD EPYC).", "r²SCAN+rVV10 relaxation of a slab in our DFT code, 3 runs (24 to 80 atoms): 41 to 519 s each on 16 vCPUs (AMD EPYC).", "r²SCAN+rVV10 single point of a slab in our DFT code, 3 runs (24 to 80 atoms): 42 to 391 s each on 16 vCPUs (Intel Xeon)."]}